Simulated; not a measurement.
{"formula": "HfVAl", "space_group": "Amm2", "property": "orbital make-up of the electronic states", "method": {"name": "r²SCAN, with Löwdin's projections of the states", "program": "our DFT code", "known_error": "In our tests on 61 crystals, our DFT code and VASP agreed within 0.05 eV on a centre and 1 point on a share nine times in ten, but another choice of orbitals often changes a share by 10 to 60% of itself, and typically moves a centre by 0.1 eV, or by 0.3 for an early metal's d and 0.7 for a metal's p."}, "notes": ["Our DFT code projects the states on free atoms' orbitals, made orthogonal by Löwdin's method, and our own script averages over energy, so counts and shares are approximate.", "A shell's centre is the mean energy of the middle 80% of its filled states, over all its element's atoms, and its marks are the means around their 10% and 90% points. Its count includes its share of the bonds, so a formally empty shell has one too.", "Energies are from the Fermi level, and states are counted down to −17 eV. A shell may have gaps between its marks, so its centre is a mean and needn't be a level. Weight in a distant band can pull a mark far out, and the centre too.", "Densities of states are of both spins, and are converged to about 5%, except beside narrow peaks and in dips. Those at the Fermi level are averaged over about 0.1 eV, so beside a steep edge they take in its tail.", "The rest of the states lies in shells that aren't named, such as most elements' outer s, or in no orbital, as between the atoms. Most metals' empty p shells aren't projected on, so their neighbours' counts and shares take in part of that weight.", "These states are calculated without spin–orbit coupling, which would split Hf 5d.", "The remaining notes are on the crystal's structure and ground state.", "r²SCAN can give a metal moments that are too large, or that the real one lacks, and can choose the wrong order.", "r²SCAN's large moments on V made several metals' volumes over 5% too large in our tests."], "structure": {"cell": {"a": 8.597, "b": 5.282, "c": 9.067}, "sites": [["Hf", "4c", 0.1817, 0, 0], ["Hf", "4c", 0.3089, 0, 0.336], ["V", "2a", 0, 0, 0.4943], ["V", "2b", 0.5, 0, 0.8379], ["V", "4d", 0, 0.2276, 0.2545], ["Al", "4c", 0.2445, 0, 0.6712], ["Al", "4e", 0.5, 0.2442, 0.0829]], "relaxed_in": "r²SCAN", "starting_structure": "a guess, made by putting other elements into another crystal's structure, and relaxing or resizing it with learned potentials"}, "values": {"filled_shells": {"Hf 5d": {"electrons_per_atom": 3.0, "centre_eV": -1.61, "lower_mark_eV": -4.3, "upper_mark_eV": -0.3}, "V 3d": {"electrons_per_atom": 3.9, "centre_eV": -1.35, "lower_mark_eV": -3.0, "upper_mark_eV": -0.4}, "Al 3p": {"electrons_per_atom": 2.5, "centre_eV": -2.96, "lower_mark_eV": -6.4, "upper_mark_eV": -0.8}}, "states_at_the_fermi_level_per_eV_per_atom": 0.73, "mean_states_per_eV_per_atom_in_ranges_from_the_fermi_level": {"−1.5 to 0 eV": 1.13, "−0.3 to 0 eV": 0.75, "0 to 0.3 eV": 0.73, "0 to 1.5 eV": 0.7}, "shares_at_the_fermi_level_percent": {"V 3d": 40, "Hf 5d": 38, "Al 3p": 10, "the rest": 11}, "states_at_the_fermi_level_per_eV_per_atom_of_its_element": {"Hf 5d": 0.84, "V 3d": 0.88, "Al 3p": 0.22}}, "ground_state": {"method": "r²SCAN", "program": "our DFT code", "energy_above_hull_meV_per_atom": 35, "magnetic_order": "antiferromagnetic"}, "notes_on_the_results": {"notes": ["Within 1.5 eV of the Fermi level the density of states, per eV and atom and averaged over about 0.1 eV, is highest (1.44) at −0.90 eV. It stays above half of that from −1.98 to +0.03 eV, which reaches beyond those 1.5 eV. Within 1.5 eV of the Fermi level it is lowest (0.60) at +0.80 eV."]}, "run_times": {"this_property": ["Our DFT code, r²SCAN single point with density of states (24 atoms, 112 k-points, 832-point k-mesh for the density of states, spin-polarised): 10 min on 16 vCPUs (Intel Xeon)."]}}